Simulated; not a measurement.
{"formula": "Ra2CmRuO6", "space_group": "Fm-3m", "property": "magnetic ground state among collinear orders", "method": {"name": "r²SCAN", "program": "dft", "known_error": "On compounds of Ce, Yb and the actinides in our tests, it told rightly whether a magnet has a net moment or is an antiferromagnet in 29 of 41, and gave moments to 30 of 43 that have no magnetic order."}, "notes": ["The moments are spins alone, and a site's is that within a sphere whose radius is about 0.4 of its atom's shortest bond. That holds only a third to three quarters of a 4d or 5d ion's spin.", "The values with spin–orbit coupling rest on a further run, with no atom moved and the spins started along c. All the others leave it out.", "Nearly all the compounds of Cm and Ra from which the hull is built are copies of like elements' compounds, so a missing competing phase is likelier than usual.", "The fillings of the 5f orbitals in these states weren't compared, so some of the difference between them may not be a coupling of the spins.", "The ground state's two gaps alone don't show whether spin–orbit coupling has inverted the bands.", "With spin–orbit coupling a gap in r²SCAN is usually too narrow, unless the bands are inverted, so it needn't be nearer the real one than the gap without.", "The magnetic orders were compared without spin–orbit coupling, which is strong on Ru, and can change which is lowest."], "caution": "Some of these results are doubtful; see the notes after them.", "values": {"magnetic_order": "ferrimagnetic", "kind_of_order_is_decided_in_this_method": true, "net_moment_μB_per_formula_unit": 4.0, "magnetisation_T": 0.3, "site_moments_μB": {"Cm": 6.22, "Ru": -1.53, "O": -0.11}, "with_spin_orbit": {"sizes_of_spin_moments_μB": {"Cm": 6.01, "Ru": 1.51}, "net_spin_moment_μB_per_formula_unit": 3.83}, "without_it_on_the_same_k_points": {"sizes_of_spin_moments_μB": {"Cm": 6.22, "Ru": 1.53}, "net_spin_moment_μB_per_formula_unit": 4.0}, "list_of_orders": [{"order": "the ground state's order (spins opposed in all of the Cm–Ru pairs at 4.28 Å)", "energy_meV_per_magnetic_atom": -101}, {"order": "spins opposed in 3/4 of the Cm–Ru pairs at 4.28 Å", "energy_meV_per_magnetic_atom": -90}, {"order": "spins opposed in 2/3 of the Cm–Ru pairs at 4.28 Å", "energy_meV_per_magnetic_atom": -86}, {"order": "spins opposed in half of the Cm–Ru pairs at 4.28 Å", "energy_meV_per_magnetic_atom": -69}, {"order": "parallel spins", "energy_meV_per_magnetic_atom": 0}]}, "structure": {"cell": {"a": 8.534}, "sites": [["Ra", "8c", 0.25, 0.25, 0.25], ["Cm", "4a", 0, 0, 0], ["Ru", "4b", 0.5, 0.5, 0.5], ["O", "24e", 0.2689, 0, 0]], "relaxed_in": "r²SCAN", "starting_structure": "a guess, made by putting other elements into another crystal's structure, with its cell estimated from like compounds, by learned potentials and a fit to DFT's volumes"}, "ground_state": {"method": "r²SCAN", "program": "dft", "energy_above_hull_meV_per_atom": 0}, "notes_on_the_results": {"notes": ["By their coarse meshes of k-points, the list's energies can be several meV off.", "Spins are opposed in all of the Cm–Ru pairs at 4.27 Å and in none of the Cm–Cm pairs at 6.03 Å. The pairs that O bridges at over 140° are Cm–O–Ru at 4.27 Å (180°), all opposed.", "This is the lowest state found from seven collinear starts. The list's distances and energies, per Cm or Ru atom, are from rougher runs with fewer k-points, on the structure relaxed from parallel spins. With the two compared states relaxed and with the full k-points, this state lies 106 meV per Cm or Ru atom below parallel spins. The list leaves out further states, from −53 up.", "Without a U, the gap in r²SCAN of a compound with moments on an open d shell can be several times too narrow."]}}